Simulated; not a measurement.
{"series": "Selective deposition: each precursor on a layer of hexyne [3-hexyne] on TiN(111), with a full layer of O in the places of the next N, and H on one O in three", "what_changes": "the precursor", "about": "These values are gathered from the members' own records, and the series may have further members that aren't given here. A pair of members is compared in the methods that have both. The methods disagree on it if two put it in opposite orders, each by more than any stated margin, and it's otherwise too close to tell if one is within that margin. Signs are counted likewise. A percentage is null where the mean size is within the margin. Agreement between methods doesn't show that they're right.", "quantities": [{"quantity": "the whole precursor's adsorption energy on the full layer, in eV", "methods_and_checks": ["Plane-wave PAW DFT on slabs in the DFT code. Learned potentials proposed the structures, r²SCAN+rVV10 converged them, and any other method is a single point on those. Energies have no zero-point terms. Each member has the fastest of its searched reactions, by transition-state theory at 250 °C and 10 Pa, so the sort can change along the series. A product can fall back until its by-product leaves, or until a further step uses it up, which is assumed to take a second. An H atom that splits off an arriving molecule on a metal is assumed not to return. The layer is one packing in a small periodic cell, on an ideal slab, and a missing molecule repeats in every cell. A real layer has a range of gaps, and boundaries and dirt, and can spread aside to make room. A co-reactant can also change it, as by hydrolysing a silane's remaining ligands. So these numbers don't say whether a real film grows. No barrier in a layer has been checked against a measurement. Forty cases on layers were searched again, from another seed and with twice the effort. In r²SCAN+rVV10, 76 bound states moved by 0.06 eV on average (5% of the binding), and three were lower by 0.2 to 0.9 eV. 126 reactions' tops moved by 0.15 eV (13% of their mean distance from the gas's level): 12 were lower by 0.2 to 1.3 eV, and 14 higher by 0.2 to 1.0. So the fastest rate at 250 °C moved over a hundredfold on 17 of 75 faces. Both searches share their potentials and their rules for sites, and can miss the same path. These are calculated steps on ideal slabs, and no forecast of whether or where a film grows, even where the methods agree. A rule that we built on such steps called 22 of 50 published cases of selective deposition rightly (44%), where always saying “no selectivity” gets 25. Our oxidised TiN ends in a closed, ordered layer, in which each O is bonded to three Ti, with no terminal OH or open Ti. In r²SCAN+rVV10 at 250 °C, eight inhibitors reacted 3 to 26 decades more slowly on it than on our amorphous TiO₂, so a real, disordered oxide on TiN may be far more reactive."], "members": [{"member": "HfCl₄ [hafnium tetrachloride]", "r²SCAN+rVV10": -0.44, "rev-vdW-DF2": -0.38, "optB88-vdW": -0.56}]}, {"quantity": "the energy of the fastest reaction's top on the full layer, from the reactants, in eV"}, {"quantity": "the whole precursor's adsorption energy on the layer with one molecule missing, in eV", "methods_and_checks": ["Plane-wave PAW DFT on slabs in the DFT code. Learned potentials proposed the structures, r²SCAN+rVV10 converged them, and any other method is a single point on those. Energies have no zero-point terms. Each member has the fastest of its searched reactions, by transition-state theory at 250 °C and 10 Pa, so the sort can change along the series. A product can fall back until its by-product leaves, or until a further step uses it up, which is assumed to take a second. An H atom that splits off an arriving molecule on a metal is assumed not to return. The layer is one packing in a small periodic cell, on an ideal slab, and a missing molecule repeats in every cell. A real layer has a range of gaps, and boundaries and dirt, and can spread aside to make room. A co-reactant can also change it, as by hydrolysing a silane's remaining ligands. So these numbers don't say whether a real film grows. No barrier in a layer has been checked against a measurement. Forty cases on layers were searched again, from another seed and with twice the effort. In r²SCAN+rVV10, 76 bound states moved by 0.06 eV on average (5% of the binding), and three were lower by 0.2 to 0.9 eV. 126 reactions' tops moved by 0.15 eV (13% of their mean distance from the gas's level): 12 were lower by 0.2 to 1.3 eV, and 14 higher by 0.2 to 1.0. So the fastest rate at 250 °C moved over a hundredfold on 17 of 75 faces. Both searches share their potentials and their rules for sites, and can miss the same path. These are calculated steps on ideal slabs, and no forecast of whether or where a film grows, even where the methods agree. A rule that we built on such steps called 22 of 50 published cases of selective deposition rightly (44%), where always saying “no selectivity” gets 25. Our oxidised TiN ends in a closed, ordered layer, in which each O is bonded to three Ti, with no terminal OH or open Ti. In r²SCAN+rVV10 at 250 °C, eight inhibitors reacted 3 to 26 decades more slowly on it than on our amorphous TiO₂, so a real, disordered oxide on TiN may be far more reactive."], "members": [{"member": "HfCl₄ [hafnium tetrachloride]", "r²SCAN+rVV10": -0.57, "rev-vdW-DF2": -0.46, "optB88-vdW": -0.69}]}, {"quantity": "the energy of the fastest reaction's top on the layer with one molecule missing, from the reactants, in eV"}]}